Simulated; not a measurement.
{"title": "Cl dissolved in Mo₃Al, between its sites and at its vacancies", "series": ["Cl in intermetallic compounds, at vacancies", "Cl in intermetallic compounds, between the sites", "Light impurities in Mo₃Al, at Al vacancies", "Light impurities in Mo₃Al, at Mo vacancies", "Light impurities in Mo₃Al, between the sites"], "method": "Plane-wave PAW DFT in VASP 6.6.1, in a neutral periodic cell of the ideal crystal, of fixed size, with no spin–orbit coupling. The supercells have no spin, though PBEsol tested the guest's main structures for a moment. The learned potentials PET-MAD-S 1.6 and PET-OMat-S 1.0 proposed structures and shaped the optimiser's steps, and give none of the values. r²SCAN relaxed them with quicker settings: a coarse 2×2×2 k-mesh, a smearing of 0.2 eV, a cutoff of 400 eV, and softer PAW datasets, some with fewer semicore shells. Those also gave the guest's force constants, by central differences with the host held still. Its final energies are single points at 500 eV, with the recommended or harder datasets, on a 4×4×4 mesh in the coarse mesh's density (Harris's energy), extrapolated from a smearing of 0.1 eV to none. For those each structure was given any symmetry that it had within 0.1 Å, and stretched to those datasets' lattice, which was relaxed at 800 eV. r²SCAN+rVV10, PBEsol and RPBE gave single points at those structures on the coarse mesh, stretched to each one's own lattice (for r²SCAN+rVV10 only to first order, by the pressure), and take r²SCAN's correction for the mesh and its force constants. Each relaxed its own gases and elements.", "search": "Each potential relaxed the guest from starts all over the crystal and within 2.8 Å of each vacancy, and shook the lowest forms. Forms with a neighbour of another element in the vacancy, and the guest at that neighbour's site, were also sought. r²SCAN screened the unlike low ones by single points, and relaxed the likeliest. A lower form can be missed, and the guest meets no other defect or guest. Twenty random cases were searched again, harder and from another seed but with the same potentials. They gave no lower interstitial, and one trap that was 0.04 eV lower. ", "definitions": "A solution energy is that of putting one guest atom in the crystal, in the lowest form found, and is positive where that costs energy. It's static unless it has the zero-point energies, of the guest and the gas alone. At a vacancy the guest may take the empty site or lie beside it, and the removed atom joins its own pure element (face-centred cubic Al; body-centred cubic Mo), so those energies are lower in a crystal that is poor in that element, and the sites are not for one equilibrium. A binding energy is that gained when an interstitial guest meets a vacancy that is already there. A solubility is the guests per host atom in equilibrium with 1 bar of each named gas, for an ideal gas and guests that don't meet. Above about −2 it only says how far the guest's activity must fall for the solution to be dilute, and any compound that the guest forms with the host would cap it. Values at a temperature count the guest's own harmonic vibrations and its equivalent places, but not the host's vibrations, expansion, melting or changes of phase, which can be worth a decade or two. A relaxation volume is the defect's swelling of the crystal at a fixed shape: the rise in the cell's pressure times its volume, over the bulk modulus for an even scaling of the perfect crystal. A free crystal's can differ much where the crystal is anisotropic or its atoms shift under pressure, and a small one even in sign. The strain energy is roughly what the even swelling would release, and hasn't been taken off.", "known_errors": "We found no sound measurement for this sort of guest and host, so these values are unchecked. In tests, a still finer mesh moved solution and binding energies by up to 0.07 eV (6%) in eight cases, harder datasets at 600 eV by up to 0.04 eV (1%) in six, and a self-consistent density moved five solution energies by up to 0.03 eV (1%). Seventeen metals' vacancies were within 3% of a second program's. The fine mesh's own correction can be 0.6 eV (20 to 60%), so the other methods, which borrow it, aren't wholly independent. The cell's size wasn't tested. Relaxation volumes come from the coarse mesh, and were up to 12% off for five interstitials, and probably about 20% for copper's vacancy, though one doubtful test gave 50%.", "host": {"name": "Mo₃Al", "structure": "Cr₃Si type (A15)", "space_group": "Pm-3n (223)", "r²SCAN lattice constants, Å": [4.952, 4.952, 4.952], "r²SCAN bulk modulus, under a uniform stretch with no relaxation, GPa": 235, "supercell": "128 sites, about 14 Å or more from their images", "formation energy, eV per atom": {"r²SCAN": -0.26, "r²SCAN+rVV10": -0.25, "PBEsol": -0.24, "RPBE": -0.24}, "r²SCAN mean Bader charges, e": {"Mo": -0.4, "Al": 1.19}}, "forms": {"as an interstitial": {"solution energy, eV": {"from Cl₂ gas": {"static": {"r²SCAN": 6.41, "r²SCAN+rVV10": 6.29, "PBEsol": 6.0, "RPBE": 6.43}, "with zero-point energies": {"r²SCAN": 6.46, "r²SCAN+rVV10": 6.34, "PBEsol": 6.05, "RPBE": 6.48}}, "from HCl, leaving H₂": {"static": {"r²SCAN": 7.38, "r²SCAN+rVV10": 7.26, "PBEsol": 6.93, "RPBE": 7.34}, "with zero-point energies": {"r²SCAN": 7.4, "r²SCAN+rVV10": 7.28, "PBEsol": 6.95, "RPBE": 7.36}}}, "agreement": "r²SCAN, r²SCAN+rVV10, PBEsol and RPBE put the static solution energy from Cl₂ gas from 6.00 to 6.43 eV, a spread of 7% of r²SCAN's value.", "log₁₀ of the solubility in this form": {"under Cl₂": {"100 °C": {"r²SCAN": -92.0, "r²SCAN+rVV10": -90.4, "PBEsol": -86.4, "RPBE": -92.3}, "400 °C": {"r²SCAN": -53.2, "r²SCAN+rVV10": -52.3, "PBEsol": -50.1, "RPBE": -53.4}, "800 °C": {"r²SCAN": -35.1, "r²SCAN+rVV10": -34.6, "PBEsol": -33.2, "RPBE": -35.2}}, "under HCl and H₂": {"100 °C": {"r²SCAN": -105.3, "r²SCAN+rVV10": -103.6, "PBEsol": -99.2, "RPBE": -104.8}, "400 °C": {"r²SCAN": -60.8, "r²SCAN+rVV10": -59.8, "PBEsol": -57.4, "RPBE": -60.4}, "800 °C": {"r²SCAN": -40.0, "r²SCAN+rVV10": -39.4, "PBEsol": -37.9, "RPBE": -39.8}}}, "r²SCAN's lowest form": {"form": "The guest lies 1.75 Å from the nearest site, which is one of Mo.", "guest's nearest atoms' distances, Å": {"Mo": [2.19, 2.19, 2.19], "Al": [2.34, 2.34]}, "guest's Bader charge, e": -1.21, "guest's Bader volume, Å³": 14.5, "quanta of the guest's vibrations, meV": [24, 55, 55], "relaxation volume, Å³": 20.5, "strain energy of the fixed cell, eV": 0.16, "atoms around the guest (x y z from it, Å)": "Mo 0.00 -1.55 -1.55; Mo 1.55 0.00 1.55; Mo -1.55 1.55 0.00; Al -1.35 -1.35 1.35; Al 1.35 1.35 -1.35; Mo 1.28 -2.51 1.23; Mo -2.51 -1.23 -1.28; Mo -1.23 1.28 2.51; Mo -1.28 1.23 -2.51; Mo 1.23 2.51 1.28; Mo 2.51 -1.28 -1.23"}}, "at the Al vacancy": {"lone vacancy's formation energy, eV": {"r²SCAN": 3.8, "r²SCAN+rVV10": 3.88, "PBEsol": 3.75, "RPBE": 3.52}, "solution energy, with the making of the vacancy, eV": {"from Cl₂ gas": {"static": {"r²SCAN": 4.58, "r²SCAN+rVV10": 4.39, "PBEsol": 4.13, "RPBE": 4.71}, "with zero-point energies": {"r²SCAN": 4.59, "r²SCAN+rVV10": 4.4, "PBEsol": 4.14, "RPBE": 4.72}}, "from HCl, leaving H₂": {"static": {"r²SCAN": 5.55, "r²SCAN+rVV10": 5.36, "PBEsol": 5.07, "RPBE": 5.62}, "with zero-point energies": {"r²SCAN": 5.53, "r²SCAN+rVV10": 5.34, "PBEsol": 5.05, "RPBE": 5.6}}}, "binding energy, eV": {"static": {"r²SCAN": 5.63, "r²SCAN+rVV10": 5.78, "PBEsol": 5.61, "RPBE": 5.24}, "with zero-point energies": {"r²SCAN": 5.67, "r²SCAN+rVV10": 5.82, "PBEsol": 5.65, "RPBE": 5.28}}, "agreement": "r²SCAN, r²SCAN+rVV10, PBEsol and RPBE put the static binding energy from 5.24 to 5.78 eV, a spread of 10% of r²SCAN's value.", "log₁₀ of the vacancies per host atom that would trap half of the guests": {"100 °C": {"r²SCAN": -78.4, "r²SCAN+rVV10": -80.3, "PBEsol": -78.1, "RPBE": -73.0}, "400 °C": {"r²SCAN": -44.4, "r²SCAN+rVV10": -45.5, "PBEsol": -44.2, "RPBE": -41.4}, "800 °C": {"r²SCAN": -28.7, "r²SCAN+rVV10": -29.3, "PBEsol": -28.5, "RPBE": -26.8}}, "in r²SCAN": {"form": "The guest is on a site of Al, 0.45 Å from its centre.", "guest's nearest atoms' distances, Å": {"Mo": [2.43, 2.61, 2.61, 2.63, 2.64, 2.64, 3.0, 3.0, 3.03, 3.03, 3.04]}, "guest's Bader charge, e": -0.82, "guest's Bader volume, Å³": 15.1, "quanta of the guest's vibrations, meV": [14, 16, 27], "relaxation volume, Å³": 2.4, "strain energy of the fixed cell, eV": 0.0, "atoms around the guest (x y z from it, Å)": "Mo 0.00 -2.20 1.04; Mo 1.26 0.37 2.26; Mo -1.26 0.37 2.26; Mo 0.00 -2.15 -1.51; Mo -2.48 -0.85 -0.25; Mo 2.48 -0.85 -0.25; Mo -2.50 1.63 -0.25; Mo 2.50 1.63 -0.25; Mo 1.23 0.39 -2.74; Mo -1.23 0.39 -2.74; Mo 0.00 2.88 0.98; Mo 0.00 2.86 -1.48"}}, "at the Mo vacancy": {"lone vacancy's formation energy, eV": {"r²SCAN": 3.36, "r²SCAN+rVV10": 3.47, "PBEsol": 3.35, "RPBE": 3.05}, "solution energy, with the making of the vacancy, eV": {"from Cl₂ gas": {"static": {"r²SCAN": 3.89, "r²SCAN+rVV10": 3.73, "PBEsol": 3.46, "RPBE": 4.01}, "with zero-point energies": {"r²SCAN": 3.91, "r²SCAN+rVV10": 3.75, "PBEsol": 3.49, "RPBE": 4.03}}, "from HCl, leaving H₂": {"static": {"r²SCAN": 4.86, "r²SCAN+rVV10": 4.7, "PBEsol": 4.4, "RPBE": 4.92}, "with zero-point energies": {"r²SCAN": 4.85, "r²SCAN+rVV10": 4.69, "PBEsol": 4.39, "RPBE": 4.91}}}, "binding energy, eV": {"static": {"r²SCAN": 5.89, "r²SCAN+rVV10": 6.03, "PBEsol": 5.88, "RPBE": 5.48}, "with zero-point energies": {"r²SCAN": 5.91, "r²SCAN+rVV10": 6.06, "PBEsol": 5.91, "RPBE": 5.51}}, "agreement": "r²SCAN, r²SCAN+rVV10, PBEsol and RPBE put the static binding energy from 5.48 to 6.03 eV, a spread of 9% of r²SCAN's value.", "log₁₀ of the vacancies per host atom that would trap half of the guests": {"100 °C": {"r²SCAN": -80.9, "r²SCAN+rVV10": -82.9, "PBEsol": -80.8, "RPBE": -75.4}, "400 °C": {"r²SCAN": -45.4, "r²SCAN+rVV10": -46.5, "PBEsol": -45.4, "RPBE": -42.4}, "800 °C": {"r²SCAN": -29.0, "r²SCAN+rVV10": -29.7, "PBEsol": -29.0, "RPBE": -27.1}}, "in r²SCAN": {"form": "The guest lies 0.73 Å from the nearest site, which is one of Mo. Site with no atom of its own within 0.7 Å: Mo (0.7 Å from the guest).", "guest's nearest atoms' distances, Å": {"Al": [2.44, 2.61, 3.15], "Mo": [2.46, 2.51, 2.53, 2.54, 2.79, 3.14]}, "guest's Bader charge, e": -0.98, "guest's Bader volume, Å³": 16.1, "quanta of the guest's vibrations, meV": [15, 28, 34], "relaxation volume, Å³": 3.2, "strain energy of the fixed cell, eV": 0.0, "atoms around the guest (x y z from it, Å)": "Al -1.33 0.43 2.00; Mo 1.25 -0.88 1.93; Mo 2.40 0.40 -0.63; Mo -2.41 0.39 -0.65; Mo -1.25 -2.13 0.61; Al 1.26 -2.18 -0.69; Mo 1.24 1.65 1.88; Mo -1.27 -2.15 -1.90; Al 1.18 2.84 -0.65; Mo -1.30 2.96 0.62; Al -1.19 0.38 -3.06"}}}, "run_times": ["a perfect crystal, relaxed in r²SCAN in VASP, 4 runs (1 to 8 atoms): 50 to 393 s each on 32 vCPUs (AMD EPYC, Intel Xeon).", "a perfect crystal, relaxed in PBEsol in VASP, 3 runs (1 to 8 atoms): 27 to 182 s each on 32 vCPUs (AMD EPYC).", "a perfect crystal, relaxed in RPBE in VASP, 3 runs (1 to 8 atoms): 27 to 259 s each on 32 vCPUs (AMD EPYC, Intel Xeon).", "a perfect crystal, relaxed in r²SCAN+rVV10 in VASP, 3 runs (1 to 8 atoms): 50 to 359 s each on 32 vCPUs (AMD EPYC, Intel Xeon).", "a reference gas, relaxed in r²SCAN in VASP, with its vibrations, 3 runs (2 atoms): 197 to 272 s each on 16 vCPUs (AMD EPYC).", "a reference gas, relaxed in PBEsol in VASP, with its vibrations, 3 runs (2 atoms): 118 to 195 s each on 16 vCPUs (AMD EPYC).", "a reference gas, relaxed in RPBE in VASP, with its vibrations, 3 runs (2 atoms): 90 to 118 s each on 16 vCPUs (AMD EPYC).", "a reference gas, relaxed in r²SCAN+rVV10 in VASP, with its vibrations, 3 runs (2 atoms): 550 to 918 s each on 16 vCPUs (AMD EPYC).", "single points in r²SCAN and r²SCAN+rVV10 in VASP, with Bader charges by critic2, and r²SCAN's levels on the fine mesh, 7 runs (127 to 129 atoms): 3,051 to 20,895 s each on 32 vCPUs (AMD EPYC, Intel Xeon).", "a PBEsol single point in VASP, on the coarse mesh, 7 runs (127 to 129 atoms): 1,278 to 1,859 s each on 16 vCPUs (AMD EPYC, Intel Xeon).", "a RPBE single point in VASP, on the coarse mesh, 7 runs (127 to 129 atoms): 1,434 to 2,076 s each on 16 vCPUs (AMD EPYC, Intel Xeon).", "a search for forms and paths with the learned potential PET-MAD-S 1.6, which only proposes structures (129 atoms): 3,667 s on 8 vCPUs (Intel Xeon).", "a search for forms and paths with the learned potential PET-OMat-S 1.0, which only proposes structures (129 atoms): 739 s on 8 vCPUs (Intel Xeon).", "the choice of the next runs, with any further paths from the learned potential PET-MAD-S 1.6, 3 runs: 2 s each on 4 vCPUs (AMD EPYC).", "a r²SCAN single point in VASP, to screen a proposed structure, 15 runs (127 to 129 atoms): 1,055 to 7,688 s each on 16 vCPUs (AMD EPYC, Intel Xeon).", "a r²SCAN relaxation in VASP, with the guest's force constants, 5 runs (128 to 129 atoms): 5,132 to 8,420 s each on 32 vCPUs (AMD EPYC, Intel Xeon).", "a r²SCAN search for a saddle in VASP, with the guest's force constants and a descent to its ends, 2 runs (129 atoms): 8,276 to 24,230 s each on 32 vCPUs (AMD EPYC, Intel Xeon).", "PBEsol single points in VASP, with and without spin, 4 runs (128 to 129 atoms): 2,479 to 4,193 s each on 16 vCPUs (AMD EPYC, Intel Xeon).", "a search for single sites' forms with the learned potential PET-MAD-S 1.6, which only proposes structures, 2 runs (127 atoms): 250 to 539 s each on 4 vCPUs (AMD EPYC).", "a search for single sites' forms with the learned potential PET-OMat-S 1.0, which only proposes structures, 2 runs (127 atoms): 155 to 179 s each on 4 vCPUs (AMD EPYC).", "a r²SCAN relaxation in VASP, 2 runs (127 atoms): 3,130 to 4,053 s each on 32 vCPUs (AMD EPYC, Intel Xeon).", "a search for the guest's forms at a vacancy with the learned potential PET-MAD-S 1.6, which only proposes structures, 4 runs (128 atoms): 309 to 502 s each on 8 vCPUs (AMD EPYC, Intel Xeon).", "a search for the guest's forms at a vacancy with the learned potential PET-OMat-S 1.0, which only proposes structures, 2 runs (128 atoms): 170 to 172 s each on 8 vCPUs (AMD EPYC)."]}